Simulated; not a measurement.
{"material": "P-3m1 Ge₂Sb₂Te₅(0001) on R-3m UO₂F₂(0001)", "family": "junctions of semiconductors and insulators", "design": {"substrate": "UO2F2", "film": "Ge2Sb2Te5", "fit": 1}, "method": "One abrupt interface between two stoichiometric slabs in vacuum, at 0 K, with the film strained to the substrate. Indices are on the axes of each space group's standard setting. Each crystal was relaxed beforehand in r²SCAN+rVV10 in VASP. The learned potential PET-MAD ranked its faces and endings, and with D3 chose the arrangement, and but for magnetic metals and some other magnets set the film's thinning and inner displacements and each slab's far face, which DFT holds as they are. r²SCAN+rVV10 in our DFT code (PAW, 480 eV, dipole correction) relaxed up to 6 Å on each side of the interface, and the same atoms of each slab alone, for up to three pairs of endings. The values are those of the pair with the highest work of separation less the cost of its two cuts, which is the potential's less what the bare slabs gain in DFT. Band edges are those of the unstrained bulk crystals in HSE06, plus any spin–orbit shift from r²SCAN in VASP, lined up by the atoms' potentials in each slab's middle, and followed to the interface along any field there.", "check_against_measurements": {"summary": "The valence offsets were compared with published measurements on 103 pairs, whatever face was measured, and the conduction offsets on 40, many of them derived from measured gaps. They were 0.91 and 0.93 eV off (root mean square). Half of the valence offsets were within 0.38 eV, but 19 missed by over 1 eV, and the worst by 3.9 eV. Sorted afterwards, those with a face that is said to be made neutral by a partly filled plane, or with a warning of a field, did no better than predicting no change, and those with a gap of over 6 eV were about 1.2 eV off. The work and the dipole are unchecked. About a fifth of the library was added after this comparison: most of its magnets, ordered alloys and semimetals, every crystal of over 24 atoms, and those with Pr, Nd or a noble gas.", "properties": {"valence offset": {"bar": "missed, with a mean error in a change of 0.92 eV, against a bar of 0.35 and 1.76 for predicting no change", "least_change_taken_as_resolved": "0.95 eV"}, "conduction offset": {"bar": "missed, with a mean error in a change of 0.70 eV, against a bar of 0.35 and 1.42 for predicting no change", "least_change_taken_as_resolved": "0.95 eV"}}}, "warnings": ["Spin–orbit coupling may close or invert Ge₂Sb₂Te₅'s gap, which these edges don't allow for, so they may be out by a few tenths of an eV.", "Ge₂Sb₂Te₅ is a small ordered cell, which stands for a crystal whose mixed atoms are usually disordered. Its gap and band edges may differ from a random one's by a few tenths of an eV.", "Nothing tests how far the two crystals would react in time, or whether this interface could be grown. Other faces, endings or oxygen contents can give very different values."], "caution": "Some of these results are doubtful; see the notes after them.", "substrate": {"formula": "UO2F2", "space_group": "R-3m", "lattice_lengths_A": [4.2, 4.2, 14.822], "face": "(0001)", "cells_in_the_ending": 1, "outer_planes_before_relaxing": "O, UF₂ at 1.8 Å", "on_the_relaxed_bare_face": "each element's outermost atom lies at a depth of 0.0 Å for O, 1.7 Å for F and 1.7 Å for U", "hse06_gap_eV": 4.31, "r2scan_rvv10_gap_without_spin_orbit_coupling_eV": 2.63, "spin_orbit_coupling_included": true, "bare_ionisation_energy_eV": 9.97, "bare_electron_affinity_eV": 5.66}, "film": {"formula": "Ge2Sb2Te5", "space_group": "P-3m1", "lattice_lengths_A": [4.243, 4.243, 17.33], "face": "(0001)", "cells_in_the_ending": 1, "outer_planes_before_relaxing": "Te, Sb at 1.7 Å", "on_the_relaxed_bare_face": "each element's outermost atom lies at a depth of 0.0 Å for Te, 1.7 Å for Sb and 5.4 Å for Ge", "note": "The lattice lengths are the unstrained crystal's, and the bare levels the strained film's.", "hse06_gap_eV": 0.33, "r2scan_rvv10_gap_without_spin_orbit_coupling_eV": 0.37, "spin_orbit_coupling_included": true, "bare_ionisation_energy_eV": 4.6, "bare_electron_affinity_eV": 4.27}, "fit": "1 cell of Ge₂Sb₂Te₅(0001) on 1 of UO₂F₂(0001), with [2-1-10] along [1-210], in 15.3 Å² and 38 atoms; the film is strained by −1.0% and −1.0% in the plane and +1.2% along its normal", "values": {"valence_offset_eV": 3.46, "conduction_offset_eV": -0.51, "work_of_separation_J_per_m2": 0.31, "shortest_distance_across_A": 3.5, "interface_dipole_eV": -1.9, "alignment": "straddling (type I), with the lower conduction edge in Ge₂Sb₂Te₅ and the higher valence edge in Ge₂Sb₂Te₅"}, "standard_errors": {"valence_offset_eV": 0.2, "conduction_offset_eV": 0.2, "interface_dipole_eV": 0.2}, "definitions": {"valence_offset_eV": "The film's valence edge less the substrate's.", "conduction_offset_eV": "The film's conduction edge less the substrate's.", "work_of_separation_J_per_m2": "The energy to part the interface into two relaxed slabs, with the film still strained.", "shortest_distance_across_A": "The shortest distance between an atom of the substrate and one of the film.", "interface_dipole_eV": "How far joining raises the film's levels against the substrate's, from where a common vacuum level puts them.", "standard_errors": "Rough allowances for tied endings, a field in a slab, charge in r²SCAN's bands or a semimetal's gap on the k-mesh. They aren't statistical, and leave out the method's own error."}, "search": ["the learned potential PET-MAD, with D3's dispersion, relaxed 32 placings, and has a work of separation of 0.34 J/m² for this one", "UO₂F₂ ends, before relaxing and in one cell of its face, in O, UF₂ at 1.8 Å", "Ge₂Sb₂Te₅ ends, before relaxing and in one cell of its face, in Te, Sb at 1.7 Å"], "other_endings": [], "bonding": "shortest distance across 3.50 Å (Te–O, the film's atom first); contacts within 1.17 times their covalent radii and 0.7 Å of both atoms' shortest: none", "structure": {"cell_A": [[4.2, 0.0, 0.0], [-2.1, 3.638, 0.0], [0.0, 0.0, 67.2]], "symbols": "O F U F O O F U F O O F U F O O F U F O Te Sb Te Ge Te Ge Te Sb Te Te Sb Te Ge Te Ge Te Sb Te", "substrate_atoms": 20, "positions_from_the_learned_potential_A": [[-2.09, 3.62, 7.12], [0.0, 2.41, 8.87], [2.1, 3.63, 8.88], [2.1, 1.2, 8.91], [-2.09, 3.63, 10.63], [-0.0, 2.42, 12.12], [2.1, 1.21, 13.85], [-0.0, 2.42, 13.88], [4.2, 0.0, 13.91], [0.0, 2.42, 15.65], [2.1, 1.21, 17.06], [4.2, 0.0, 18.79], [2.1, 1.21, 18.82], [-0.0, 2.42, 18.85], [2.1, 1.22, 20.58], [0.01, 0.02, 22.09], [-0.0, 2.45, 23.83], [0.0, 0.02, 23.84], [2.1, 1.23, 23.92], [0.0, 0.03, 25.61], [0.02, 0.09, 60.08], [0.02, 2.52, 58.35], [2.12, 1.31, 56.31], [0.02, 0.09, 54.64], [0.02, 2.52, 52.9], [2.12, 1.3, 51.16], [0.02, 0.09, 49.48], [0.02, 2.52, 47.43], [2.12, 1.3, 45.71], [0.02, 0.09, 42.56], [0.02, 2.52, 40.84], [2.12, 1.3, 38.79], [0.02, 0.09, 37.11], [0.02, 2.52, 35.37], [2.12, 1.3, 33.63], [0.02, 0.09, 31.98], [0.02, 2.52, 29.92], [2.12, 1.31, 28.22]], "relaxed_positions_A": [[-2.09, 3.62, 7.12], [0.0, 2.41, 8.87], [2.1, 3.63, 8.88], [2.1, 1.2, 8.91], [-2.09, 3.63, 10.63], [0.0, 2.42, 12.12], [2.1, 1.21, 13.85], [0.0, 2.42, 13.88], [4.2, 0.0, 13.91], [0.0, 2.42, 15.65], [2.1, 1.21, 17.06], [4.2, 0.0, 18.79], [2.1, 1.21, 18.82], [0.0, 2.42, 18.85], [2.1, 1.22, 20.57], [0.0, 0.02, 22.1], [0.0, 2.45, 23.85], [0.0, 0.03, 23.85], [2.1, 1.24, 23.9], [0.0, 0.03, 25.62], [0.01, 0.09, 60.07], [0.02, 2.52, 58.35], [2.11, 1.3, 56.31], [0.01, 0.09, 54.64], [0.01, 2.51, 52.9], [2.11, 1.3, 51.16], [0.01, 0.09, 49.48], [0.01, 2.51, 47.43], [2.11, 1.3, 45.71], [0.01, 0.09, 42.56], [0.01, 2.51, 40.84], [2.11, 1.3, 38.79], [0.01, 0.09, 37.11], [0.01, 2.51, 35.37], [2.11, 1.3, 33.63], [0.02, 0.08, 31.97], [0.01, 2.51, 29.89], [2.11, 1.29, 28.19]], "largest_force_eV_per_A": 0.047}, "notes_on_the_results": {"warnings": ["In r²SCAN's narrower gaps the two crystals' bands overlap, so charge that passes between them may make the offsets too small."]}, "run_times": ["structure search with the learned potential PET-MAD and D3 (38 atoms): 145 s on 16 vCPUs (AMD EPYC).", "r²SCAN+rVV10 potentials and edges of a bulk crystal in our DFT code (5 atoms): 5 s on 16 vCPUs (AMD EPYC).", "HSE06 band edges of a bulk crystal in our DFT code (5 atoms): 25 s on 16 vCPUs (AMD EPYC).", "r²SCAN+rVV10 potentials and edges of a bulk crystal in our DFT code (9 atoms): 9 s on 16 vCPUs (AMD EPYC).", "HSE06 band edges of a bulk crystal in our DFT code (9 atoms): 17 s on 16 vCPUs (AMD EPYC).", "r²SCAN+rVV10 relaxation of a slab in our DFT code, 2 runs (20 to 38 atoms): 48 to 657 s each on 16 vCPUs (AMD EPYC, Intel Xeon).", "r²SCAN+rVV10 single point of a slab in our DFT code, 2 runs (20 to 38 atoms): 27 to 182 s each on 16 vCPUs (AMD EPYC, Intel Xeon).", "r²SCAN+rVV10 relaxation of a slab in our DFT code (18 atoms): 43 s on 16 vCPUs (AMD EPYC).", "r²SCAN+rVV10 single point of a slab in our DFT code (18 atoms): 13 s on 16 vCPUs (AMD EPYC)."]}